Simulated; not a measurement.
{"property": "nucleation of a metal on a surface: a small cluster, flat against heaped", "metal": "Mo", "atoms": 6, "substrate": "θ-TaN(0001), with a full layer of NH in the places of the next N", "series": ["Mo clusters on θ-TaN(0001), with a full layer of NH in the places of the next N, by the number of atoms", "Clusters of 6 atoms on θ-TaN(0001), with a full layer of NH in the places of the next N, by the metal", "Clusters of 6 Mo atoms, by the substrate"], "slab": "The slab was cut from the bulk crystal, with 7 atomic layers, and Ta outermost on both sides before its top was covered. The lowest 3 are held at the bulk's places. Its cell has 108 atoms. θ-TaN has the structure of WC, and isn't the usual hexagonal phase, ε. Barrier films are mostly cubic or amorphous. The full, ordered layer is an idealised ending.", "method": "Plane-wave PAW DFT, with a dipole correction, a 3×3 k-mesh and 0.15 eV of Gaussian smearing, from which the energies are extrapolated to none. PBEsol (cutoff 510 eV) chose the structures. r²SCAN+rVV10 (510 eV) and RPBE (510 eV) relaxed those again wherever they give a value, with no wider search. All are on r²SCAN+rVV10's lattice. In the DFT code each final energy had a search for lower electronic states with collinear spins, which doesn't try every magnetic order. There is no spin–orbit, zero-point or thermal term, and no vibrations were calculated. The free atom is in each method's lowest state, which needn't be the real atom's.", "search": "The learned potentials PET-MAD-S v1.6.0 and PET-OMat-S v1.0.0 (with D3) and a third one relaxed 614 random, grown and altered starts, some of them as deep as the lone adatom, and any that split or came within 4.3 Å of its periodic image was dropped. PBEsol at 450 eV on a 2×2 k-mesh shifted off Γ began to relax 25 of their low structures, and went on with 9, of which 3 had the full settings. A potential also chose some of the relaxations' steps, but every structure here ends on DFT's own forces (at most 0.06 eV/Å, or 0.08 in the other relaxed methods).", "definitions": "A cluster is heaped if an atom sits on top of others, or stands over 1.2 Å above one and clearly further from the slab, so an upright one counts. Any other is called flat, and can be tilted, puckered or even three-dimensional. Either may be a saddle. One under which a bond of the slab has parted counts apart, as reacted. Reactions, alloying and defects weren't searched for. But for their difference, the energies are of the lower of flat and heaped, and a positive binding is a gain.", "known_errors": "This method missed our own marks against measurements. In r²SCAN+rVV10, dimers' binding on metals had a median error of 47% (0.09 eV; always guessing the measured median gives 34%), too strong in 6 of 14, with the right sign in 10 of 11 changes over 0.1 eV. Lone atoms' binding, nearly all on metals, had a median error of 26% (0.53 eV; always guessing the measured median gives 15%), too strong in 21 of 26, with the right sign in 48 of 62 changes over 0.1 eV. Whether the flat cluster of six is the lower gave the observed wetting in 50 of 59 pairs, and wrongly said 'wets' in 9 and 'does not wet' in 0, while guessing that metals alone are wetted gets 50. No nitride, silica or passivated face was among these. A search of twice the effort from another seed, on 25 random pairs of this sort, ended over 0.1 eV lower for 8 of 129 structures and as much higher for 1 (by at most 1.2 eV, or 11% of that one's binding against free atoms). It found 6 forms that the first hadn't, and missed 3. With a denser mesh (and a metal one layer thicker) or a wider sheet, the binding per atom of 12 clusters of four against free atoms moved by at most 0.09 eV (2%). Heaped less flat moved by at most 0.11 eV (10% of its mean size), but for one case whose new search missed the lowest heap, by 2.0 eV.", "doubts": ["Some of these results are doubtful; see the notes after them."], "energies_eV": {"binding per atom, against lone adatoms": {"PBEsol": 1.02, "r²SCAN+rVV10": 0.77}, "energy per atom over the bulk metal": {"PBEsol": 2.4, "r²SCAN+rVV10": 2.46}, "binding per atom, against free atoms": {"PBEsol": 4.72, "r²SCAN+rVV10": 3.53}, "binding against two clusters, of 4 and 2 atoms": {"PBEsol": 1.8, "r²SCAN+rVV10": 1.81}, "binding against two clusters, of 3 and 3 atoms": {"PBEsol": 1.68, "r²SCAN+rVV10": 1.44}}, "agreement_on_the_sign": {"binding per atom, against lone adatoms": "all 2 methods agree"}, "changes_of_form": ["In RPBE the heaped cluster reacted with the surface."], "forms_not_found": {"flat": "Of the flat structures that PBEsol followed, 3 became heaped and 1 reacted with the surface."}, "reacted_over_the_lowest_intact_in_PBEsol_eV": -5.75, "structures_in_PBEsol": {"surface_cell_ang": [[10.15, 0.0], [-5.07, 8.79]], "heaped": {"shape": "three-dimensional", "raised_atoms": 3, "distances_between_neighbours_ang": [2.28, 2.28, 2.39, 2.39, 2.47, 2.59, 2.6, 2.7, 2.7, 2.71, 2.72, 2.72, 3.39], "each_atom's_nearest_in_the_slab_ang": ["H 2.98, N 3.28", "H 3.20, N 3.29", "N 2.03, N 2.09, N 2.21", "N 2.03, N 2.10, N 2.21", "H 2.98, N 3.27", "N 2.27, N 2.29, N 2.29, H 2.36, H 2.36, H 2.57"], "heights_over_the_clean_slab's_highest_atom_but_H_ang": [3.36, 3.58, 1.19, 1.19, 3.35, 1.63], "largest_move_of_a_slab_atom_but_H_ang": 0.78, "bader_charge_e": 1.96, "atoms'_Hirshfeld_moments_muB": [0.0, 0.0, 0.0, 0.0, 0.0, 0.0], "moment_of_the_cell_muB": 0.0, "work_function_eV": 2.79, "binding_within_the_cluster_lifted_off_and_frozen_eV": 21.72, "binding_of_that_frozen_cluster_to_the_slab_eV": 6.58, "distance_to_its_periodic_image_ang": 7.5, "atoms_from_its_middle_ang": ["Mo 0.62 1.35 0.97", "Mo -1.20 0.00 1.20", "Mo -0.80 1.23 -1.19", "Mo -0.80 -1.23 -1.19", "Mo 0.62 -1.36 0.97", "Mo 1.56 0.00 -0.76"], "nearest_slab_atoms_ang": ["N 0.88 -1.56 -2.29", "N 0.88 1.56 -2.29", "N -2.34 0.00 -1.89", "N -1.76 -2.92 -2.25", "N -1.76 2.92 -2.25", "N 3.28 0.00 -2.24", "H 1.58 2.15 -1.74", "H 1.58 -2.14 -1.74", "H -1.94 3.43 -1.37", "H -1.94 -3.43 -1.37", "H 4.02 0.00 -1.51", "H -3.19 0.00 -1.30", "Ta 0.06 0.00 -3.64", "Ta -2.63 1.45 -3.54", "Ta -2.63 -1.45 -3.54", "Ta -0.08 -2.94 -3.61", "Ta -0.08 2.94 -3.61", "Ta 2.53 1.47 -3.64", "Ta 2.53 -1.46 -3.64"]}, "reacted": {"shape": "planar", "distances_between_neighbours_ang": [2.66, 2.66, 2.66, 2.66, 2.66, 2.66, 2.86, 2.86, 2.87], "each_atom's_nearest_in_the_slab_ang": ["H 1.85, H 1.85, H 1.99, N 2.11, N 2.13, N 2.13", "H 1.97, H 1.97, N 1.98, N 1.98, N 2.25", "H 1.85, H 1.85, H 1.99, N 2.11, N 2.13, N 2.13", "H 1.85, H 1.85, H 1.99, N 2.12, N 2.13, N 2.13", "H 1.97, H 1.97, N 1.98, N 1.98, N 2.26", "H 1.97, H 1.97, N 1.98, N 1.98, N 2.26"], "heights_over_the_clean_slab's_highest_atom_but_H_ang": [1.38, 1.23, 1.38, 1.39, 1.23, 1.23], "slab_bonds_parted": {"H–N": 7}, "largest_move_of_a_slab_atom_but_H_ang": 0.14, "bader_charge_e": 7.26, "atoms'_Hirshfeld_moments_muB": [0.7, 1.0, 0.7, 0.7, 1.0, 1.0], "moment_of_the_cell_muB": 6.9, "work_function_eV": 4.49, "distance_to_its_periodic_image_ang": 5.4, "atoms_from_its_middle_ang": ["Mo -1.65 0.00 0.08", "Mo -1.53 -2.65 -0.08", "Mo 0.83 -1.43 0.08", "Mo 0.83 1.43 0.08", "Mo -1.53 2.65 -0.08", "Mo 3.06 0.00 -0.08"], "nearest_slab_atoms_ang": ["H -0.12 2.47 1.29", "H 2.19 -1.13 1.29", "H 2.20 1.14 1.29", "H -2.07 1.34 1.29", "H -0.12 -2.47 1.28", "H -2.07 -1.34 1.28", "N 0.05 -2.92 -1.23", "N -2.55 -1.41 -1.23", "N 0.05 2.92 -1.23", "N 2.50 1.50 -1.23", "N -2.56 1.41 -1.23", "N 2.50 -1.51 -1.23", "H 0.00 0.00 1.18", "N 0.00 0.00 -1.24", "N -2.52 -4.36 -1.17", "N -2.52 4.36 -1.17", "N 5.03 0.00 -1.17", "H 5.55 0.00 -0.27", "H -2.77 4.80 -0.27", "H -2.78 -4.81 -0.28", "Ta -0.85 -1.47 -2.58", "Ta -0.85 1.47 -2.58", "Ta 1.70 0.00 -2.58", "Ta -0.83 -4.40 -2.50", "Ta -3.40 -2.92 -2.50", "Ta -0.83 4.40 -2.50", "Ta 4.23 1.48 -2.50", "Ta -3.40 2.92 -2.50", "Ta 4.23 -1.48 -2.50", "Ta -3.41 0.00 -2.53", "Ta 1.71 -2.96 -2.53", "Ta 1.71 2.96 -2.53"]}}, "lone_adatom": {"binding_against_the_free_atom_eV": {"PBEsol": 3.7, "r²SCAN+rVV10": 2.76, "RPBE": 2.13}, "in_PBEsol": {"each_atom's_nearest_in_the_slab_ang": ["N 1.95, N 1.95, N 1.95"], "heights_over_the_clean_slab's_highest_atom_but_H_ang": [1.0], "largest_move_of_a_slab_atom_but_H_ang": 0.17, "atoms'_Hirshfeld_moments_muB": [1.6], "moment_of_the_cell_muB": 2.1, "work_function_eV": 2.87}}, "free_atom's_unpaired_electrons": {"PBEsol": 6.0, "r²SCAN+rVV10": 6.0, "RPBE": 6.0}, "bulk_metal_cohesive_energy_eV": {"PBEsol": 7.12, "r²SCAN+rVV10": 5.99, "RPBE": 5.65}, "clean_slab_in_PBEsol": {"work_function_eV": 2.85}, "other_runs": "Those of the lone adatom, the clean slab and the other references are in this pair's record of two atoms, and each smaller cluster's in its own.", "notes_on_the_results": {"doubts": ["With 5 Mo, a heaped structure that was about 0.7 eV lower on the rough settings didn't keep that form as it was relaxed further. So the heaped one that is left lies high, and the energies that would rest on it are left out.", "With 6 Mo a learned potential gave a lower structure that came too near its periodic image, such as an endless chain, so a larger cell may hold a lower and longer shape.", "With 1, 2, 3, 4, 5 and 6 Mo a reacted structure lies lower in PBEsol, so the intact ones that the energies use are only metastable.", "The program questioned the state or energy of the flat cluster of 5 in r²SCAN+rVV10 (lower_energy_magnetic_state), the heaped cluster of 5 in r²SCAN+rVV10 (unconfirmed_state), the heaped cluster in r²SCAN+rVV10 (unconfirmed_state) and the clean slab in r²SCAN+rVV10 (lower_energy_magnetic_state).", "The clean slab is magnetic in r²SCAN+rVV10, which may be an artefact, and the energies there include whatever of that magnetism the metal quenches."]}, "run_times": ["relaxations with a learned potential, and not DFT, 4 runs (114 atoms): 2 to 54 s each on one shared H100.", "search for a cluster's structures on the learned potential PET-MAD-S v1.6.0 (114 atoms): 1,080 s on 8 vCPUs (Intel Xeon).", "search for a cluster's structures on the learned potential PET-OMat-S v1.0.0 (114 atoms): 1,791 s on 8 vCPUs (AMD EPYC).", "PBEsol points of a first look at a cluster (first steps chosen on PET-MAD-S v1.6.0, corrected to them), in the DFT code, 5 runs (114 atoms): 182 to 488 s each on 16 vCPUs (AMD EPYC, Intel Xeon).", "PBEsol points of a first look at a cluster (first steps chosen on PET-OMat-S v1.0.0, corrected to them), in the DFT code, 7 runs (114 atoms): 223 to 506 s each on 16 vCPUs (Intel Xeon).", "PBEsol points of a first look at a cluster, in the DFT code, 5 runs (114 atoms): 148 to 367 s each on 16 vCPUs (AMD EPYC, Intel Xeon).", "PBEsol points that relax a cluster (first steps chosen on PET-OMat-S v1.0.0, corrected to them), in the DFT code (114 atoms): 1,103 s on 16 vCPUs (AMD EPYC).", "PBEsol points that relax a cluster (first steps chosen on PET-MAD-S v1.6.0, corrected to them), in the DFT code, 2 runs (114 atoms): 251 to 709 s each on 8 vCPUs (AMD EPYC, Intel Xeon).", "PBEsol points that relax a cluster, with the search for lower states, in the DFT code (114 atoms): 1,043 s on 32 vCPUs (Intel Xeon).", "PBEsol points that relax a cluster, with the search for lower states (first steps chosen on PET-MAD-S v1.6.0, corrected to them), in the DFT code (114 atoms): 563 s on 32 vCPUs (Intel Xeon).", "search for a cluster's structures at the lone adatom's depth, on the learned potential PET-MAD-S v1.6.0, 3 runs (114 atoms): 138 to 436 s each on 16 vCPUs (AMD EPYC, Intel Xeon).", "search for a cluster's structures at the lone adatom's depth, on the learned potential PET-OMat-S v1.0.0, 3 runs (114 atoms): 200 to 406 s each on 16 vCPUs (AMD EPYC).", "PBEsol points of a first look at a cluster (first steps chosen on PET-MAD-S v1.6.0, corrected to them), in the DFT code, 5 runs (114 atoms): 28 to 38 s each on one H100.", "PBEsol points of a first look at a cluster (first steps chosen on PET-OMat-S v1.0.0, corrected to them), in the DFT code, 2 runs (114 atoms): 24 to 29 s each on one H100.", "PBEsol points that relax a cluster (first steps chosen on PET-MAD-S v1.6.0, corrected to them), in the DFT code, 2 runs (114 atoms): 19 to 98 s each on one H100.", "PBEsol points that relax a cluster, with the search for lower states (first steps chosen on PET-OMat-S v1.0.0, corrected to them), in the DFT code (114 atoms): 56 s on one H100.", "r²SCAN+rVV10 points that relax a cluster, with the search for lower states, in the DFT code (114 atoms): 3,542 s on 32 vCPUs (AMD EPYC).", "RPBE points that relax a cluster, with the search for lower states, in the DFT code (114 atoms): 737 s on 32 vCPUs (AMD EPYC).", "PBEsol single points of a cluster lifted off its slab, with the search for lower states, in the DFT code (6 atoms): 50 s on 8 vCPUs (AMD EPYC)."]}